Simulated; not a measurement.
{"property": "ideal tensile strength", "host": "BaF2", "host_structure": "fluorite-type", "load": "tension along [1 1 0]", "series": ["Ideal strengths of fluorite-type BaF2", "The ideal strength of fluorite-type crystals in tension along [1 1 0]"], "definition": "The crystal is stretched along [1 1 0], which is z, with its atoms and the other five stresses relaxed. The x axis is along [0 0 1]. The ideal strength is the first peak of the true stress against the engineering strain, along a path that keeps the cell's periodicity and the symmetry that the load leaves. It is an upper bound for a crystal with no defects, and real ones usually fail far below it.", "method": "r²SCAN, PBEsol and RPBE each relaxed the crystal and followed its own path, in VASP 6.6.1 (a patched build), in a cell of 3 atoms with 512 k-points and Gaussian smearing of 0.07 eV. All values are from plane waves to 600 eV and the PAW datasets Ba_sv_GW and F_GW_new. Stresses were corrected for the basis's Pulay stress. An optimiser of ours relaxed whatever the load's symmetry leaves free, until what was left should change the stress by about 1% or 0.02 GPa, though a point, even the peak, can be some 6% high where the crystal is about to give way. The highest point was then nudged, within that symmetry, and relaxed again more tightly. A fall of under 2% or 0.03 GPa isn't counted as a peak. The peak is the highest calculated point, so its strain can be off by half a step, and its stress can be about 2% low. HSE06 is a single point at r²SCAN's peak, on 125 k-points. Its stress is the slope of its energy along that path, with r²SCAN's change to the finer mesh added, so it only estimates its own peak. The runs had no spin. r²SCAN's path was tested near its highest stress, and further back if it was unstable there. The test took the phonons by finite displacements (Phonopy), at the 8 wavevectors of a supercell of 24 atoms with 16 k-points, and long waves in every direction from the elastic constants under that stress. It misses instabilities at other wavevectors, and any that has healed by that strain. Wavevectors are in the conventional cell's reciprocal vectors. A long wave's stiffness isn't given where a phonon at Γ is imaginary. Gaps are those on the k-mesh. There is no spin–orbit coupling, zero-point motion or temperature.", "known_errors": "On the cases calculated so far, the main method missed its check against published measurements, most of them taken from abstracts or at second hand: the limit in tension should be at least the strength of the best whiskers, nanowires and sheets, and was 2.4 times that at the median of 31 axes. But it was over 10% below in 5, mostly fcc metals along [1 1 0], whose measurements are themselves doubtful. Over all, the order was right in 84% of the pairs whose measurements differ by over 30%. In a sample of cases, a finer k-mesh with less smearing moved most peaks by under 1%, but several metals' by up to 7%. Where a curve pauses, the mesh can also decide whether that pause counts as the first peak, and so change the value severalfold. Single points in a second code, our DFT code, on the same structures gave most peak stresses within 2%, and all over 1 GPa within 6%. Where PBEsol's peak was estimated in the same way as HSE06's, as a test, it missed that functional's own by 1% at the median, but by over 10% in a few cases.", "peak_stress_GPa": {"r2SCAN": 9.27, "PBEsol": 8.75, "RPBE": 5.59, "HSE06": 8.19}, "agreement": "The methods span 3.68 GPa, or 46% of their mean size.", "strain_at_the_peak_percent": {"r2SCAN": 25.0, "PBEsol": 25.0, "RPBE": 22.5}, "how_the_path_ends": {"r2SCAN, PBEsol and RPBE": "The stress passes through a smooth peak."}, "earlier_instability": "In r²SCAN the path becomes unstable at about 15.3% strain and 7.94 GPa, which is 86% of its highest stress, by a soft phonon at q = (1, 0, 0). Beyond that the crystal would leave this path. It may fail there, or turn into a less symmetric form that carries more, which wasn't followed.", "peak_stress_over_modulus_under_this_load_r2SCAN": 0.136, "unstrained_crystal": {"space_group": "Fm-3m (225)", "conventional_cell_to_which_the_indices_refer": {"r2SCAN": {"a_ang": 6.194}, "PBEsol": {"a_ang": 6.139}, "RPBE": {"a_ang": 6.359}}, "modulus_under_this_load_from_the_elastic_constants_r2SCAN_GPa": 68, "the_same_from_a_parabola_through_the_path's_first_three_points_r2SCAN_GPa": 69, "structure_r2SCAN": {"cell_ang": [[3.097, -2.19, 2.19], [3.097, 2.19, 2.19], [0.0, 0.0, 4.38]], "atoms_ang": ["Ba 0.000 0.000 0.000", "F 1.549 0.000 2.190", "F 4.646 0.000 6.570"]}}, "path_r2SCAN": {"columns": ["strain_percent", "stress_GPa", "energy_meV_per_atom", "volume_change_percent", "strain_along_x_percent", "strain_along_y_percent", "the_Ba–F_bond_that_stretches_most_ang", "gap_eV"], "rows": ["0.0 | 0.0 | 0.0 | 0.0 | 0.0 | 0.0 | 2.682 | 7.41", "1.0 | 0.68 | 0.4 | 0.4 | -0.3 | -0.3 | 2.693 | 7.38", "2.5 | 1.67 | 2.6 | 0.9 | -0.8 | -0.7 | 2.709 | 7.34", "5.0 | 3.26 | 10.0 | 2.0 | -1.5 | -1.4 | 2.74 | 7.27", "7.5 | 4.7 | 21.9 | 3.1 | -2.1 | -2.1 | 2.775 | 7.18", "10.0 | 5.98 | 37.7 | 4.3 | -2.6 | -2.6 | 2.814 | 7.08", "12.5 | 7.05 | 56.8 | 5.7 | -3.0 | -3.2 | 2.856 | 6.98", "15.0 | 7.86 | 78.4 | 7.1 | -3.3 | -3.7 | 2.899 | 6.88", "17.5 | 8.5 | 101.9 | 8.7 | -3.6 | -4.1 | 2.945 | 6.78", "20.0 | 8.93 | 126.8 | 10.4 | -3.8 | -4.4 | 2.992 | 6.68", "22.5 | 9.18 | 152.5 | 12.2 | -3.8 | -4.8 | 3.041 | 6.58", "25.0 | 9.27 | 178.5 | 14.1 | -3.9 | -5.1 | 3.092 | 6.48", "27.5 | 9.24 | 204.6 | 16.1 | -3.8 | -5.3 | 3.143 | 6.38", "30.0 | 9.09 | 230.4 | 18.2 | -3.7 | -5.6 | 3.195 | 6.29", "32.5 | 8.87 | 255.6 | 20.4 | -3.6 | -5.8 | 3.248 | 6.2"]}, "tests_of_stability_r2SCAN": {"columns": ["strain_percent", "lowest_phonon", "stiffness_of_the_softest_long_wave_GPa"], "rows": ["12.5 | 1.55 THz at q = (0.5, -0.5, 0.5) | 14.1", "15.0 | 0.51 THz at q = (1, 0, 0) | 9.3", "17.5 | 1.41i THz at q = (1, 0, 0) | –", "20.0 | 2.20i THz at q = (0, 0, 1) | –"]}, "path_PBEsol_strain_percent_and_stress_GPa": "0.0 0.0; 1.0 0.69; 2.5 1.67; 5.0 3.24; 7.5 4.64; 10.0 5.84; 12.5 6.85; 15.0 7.62; 17.5 8.18; 20.0 8.53; 22.5 8.71; 25.0 8.75; 27.5 8.65; 30.0 8.46", "path_RPBE_strain_percent_and_stress_GPa": "0.0 0.0; 1.0 0.53; 2.5 1.28; 5.0 2.39; 7.5 3.33; 10.0 4.09; 12.5 4.68; 15.0 5.1; 17.5 5.39; 20.0 5.53; 22.5 5.59; 25.0 5.56; 27.5 5.44", "at_the_highest_stress_r2SCAN": {"space_group": "Immm (71)", "stresses_xx_yy_zz_yz_xz_xy_GPa_tension_positive": [0.0, 0.0, 9.27, 0.0, 0.0, 0.0], "bonds_in_the_cell_with_their_lengths_unstrained_and_here_ang": ["4 Ba–F: 2.68 to 3.09", "4 F–F: 3.10 to 3.44", "1 F–F: 3.10 to 3.08", "4 Ba–F: 2.68 to 2.59", "1 F–F: 3.10 to 2.87"], "structure": {"cell_ang": [[2.978, -2.079, 2.738], [2.978, 2.079, 2.738], [0.0, 0.0, 5.475]], "atoms_ang": ["Ba 0.000 0.000 0.000", "F 1.436 0.000 2.738", "F 4.519 0.000 8.213"]}}, "gaps_there_on_HSE06's_mesh_eV": {"HSE06": 7.79, "r2SCAN": 6.49}, "run_times": ["r²SCAN relaxation of the crystal, in VASP (3 atoms): 126 s on 16 vCPUs (AMD EPYC).", "r²SCAN relaxations along the path, in VASP (3 atoms): 786 s on 16 vCPUs (AMD EPYC).", "HSE06 single point at the peak, in VASP (3 atoms): 371 s on 32 vCPUs (AMD EPYC).", "r²SCAN single point at the peak, in VASP (3 atoms): 39 s on 16 vCPUs (AMD EPYC).", "r²SCAN phonons and stiffness of the unstrained crystal, in VASP (24 atoms): 482 s on 32 vCPUs (AMD EPYC).", "r²SCAN phonons and stiffness of the strained crystal, in VASP, 4 runs (24 atoms): 460 to 903 s each on 32 vCPUs (AMD EPYC, Intel Xeon).", "PBEsol relaxation of the crystal, in VASP (3 atoms): 22 s on 16 vCPUs (Intel Xeon).", "PBEsol relaxations along the path, in VASP (3 atoms): 174 s on 16 vCPUs (Intel Xeon).", "RPBE relaxation of the crystal, in VASP (3 atoms): 27 s on 16 vCPUs (AMD EPYC).", "RPBE relaxations along the path, in VASP (3 atoms): 258 s on 16 vCPUs (AMD EPYC)."]}